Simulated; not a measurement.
{"reaction": "AlH(CH3)2 + H2O2 → AlH(CH3)(OOH) + CH4", "what": "Protolysis in the gas: the OOH of H2O2 takes the place of CH3 on Al, and that leaves with its H.", "about": "One reaction of two uncharged molecules in the gas. The first is a precursor for atomic layer or chemical vapour deposition, a fragment of one or the product of its earlier exchanges, and the other a co-reactant, etchant, by-product or radical that it may meet. Such reactions run where doses overlap, and are only analogues of those on a surface. The reaction was listed by rule, so the same pair may react faster in another way, and its molecules may never have been made. Each is taken as a monomer, though some, such as BH3 and many of Al's, dimerise. Formulas show which atoms are joined, and no multiple bonds.", "method": {"program": "PySCF 2.15.1, in Gaussian basis sets with density fitting. Elements beyond Kr have scalar-relativistic core potentials, and lighter ones no relativity.", "search": "The learned potential OrbMol-v2 searched each molecule's shapes, conformers and spins. It sought the path from random guesses with the bonds half made, and by drawing the free molecules together, and followed each saddle down on both sides. Isomers of one complex are taken to interconvert freely.", "structures": "The lowest few forms of each molecule and the lowest path's saddles were relaxed in ωB97X-D3(BJ), in def2-TZVP with def2-SVP on C and H. So were that path's intermediates, and the reactants' complex and the deepest one where the potential binds them by over 34 kJ/mol, in one whole spin. That functional also gave the harmonic vibrations (by finite differences), the dipoles, the Mayer bond orders and the Hirshfeld charges, whose free atoms are spherical, spin-restricted Hartree–Fock ones.", "energies": "Single points on those structures in def2-TZVPD, with no counterpoise correction. ωB97M-V is the main method, and each molecule has the spin that is lowest in it. Open shells are unrestricted, and so is a singlet saddle, pair's complex or molecule with a partly filled d shell, where ωB97X-D3(BJ) finds that lower. Those states were tested for stability only in that functional, from which the others start. The d⁰ molecules of Cr, Ru and Os were tested too, unless a doubt says otherwise, but are taken as open shells only where all four functionals prefer that by 8 kJ/mol or more, since exact exchange favours it. Other singlet molecules are restricted and untested. r²SCAN has no exact exchange, and usually puts barriers too low. Spin–orbit coupling is left out, but for the levels of free O, OH and halogen atoms, which are from separate first-order PBE0 runs in our DFT code.", "CCSD(T)": "On restricted Hartree–Fock orbitals with a frozen core, in def2-TZVPP, plus MP2's change on going to def2-QZVPP. It isn't extrapolated to a complete basis. Transition metals' outer s and p shells, and the d shells of Ga to Br and In to I, are correlated in these valence bases with no counterpoise correction, which overbinds their saddles and complexes (by up to 26 kJ/mol, or 39%, in a few tests in MP2).", "thermal_terms": "Ideal gases at 1 bar, of rigid rotors with unscaled harmonic vibrations, each in one conformer. The entropy of modes under about 100 cm⁻¹ is damped by Grimme's formula. All the methods share these terms.", "rates": "Transition-state theory from the free reactants over each saddle, with Eckart's tunnelling. That is in series with their meeting, as hard spheres 5 Å across, and with the products' parting, by detailed balance with such a meeting (or for a single product, with its falling apart at kT/h). They're forward rates, in the limit of high pressure, with any complex in a steady state. An error of 10 kJ/mol changes one eightfold at 300 °C. The shared entropies' error can be tenfold too, and isn't in the spread."}, "known_errors": ["Against measurements on small molecules, ωB97M-V missed three of our five marks. Its reaction enthalpies are off by 7 kJ/mol on average (8%) in 27 cases with no transition metal, which passed, and by 20 (24%) in 14 with one, which missed. Its 16 rates of abstraction are off threefold on average, which passed. Its 12 other rates are off twentyfold, and their changes between like cases by 106%, which missed. The worst are its only two of transition metals: Ti(NMe2)4 with NH3 is ten million times too slow, for no known reason, and Fe(CO)4 with H2, which changes spin, 20,000 times too fast. Its 20 activation energies are off by 7 kJ/mol (42%), which missed. In that order CCSD(T), which lacks that Ti case, is off by 6%, 16%, elevenfold, eightfold and 21%. Four more cases have no calculated rate. Nearly all the rates are of silanes and germanes, and none is of Mo, W, Ru, Rh or Ir, nor of an exchange between centres, a silylation, an addition to an oxo or a transfer of O.", "In 47 random cases with a rate, most of them small, a separate search from other random starts gave one over ten times higher in 1 (2%), by 300,000 times, and over ten times lower in 2.", "DFT refines only the potential's lowest saddle for a stage, unless that fails. "], "molecules": {"AlH(CH3)2": {"spin": "singlet", "reacting_bonds": ["Al–C 1.95 Å, order 1.06"], "charges_e": ["Al +0.55"], "dipole_D": 0.75, "symmetry_number": 2}, "H2O2": {"spin": "singlet", "reacting_bonds": ["H–O 0.97 Å, order 0.98"], "dipole_D": 1.85, "symmetry_number": 2}, "AlH(CH3)(OOH)": {"spin": "singlet", "reacting_bonds": ["Al–O 1.79 Å, order 0.81; summed over that group's 2 donor atoms, 1.29"], "charges_e": ["Al +0.52"], "dipole_D": 1.35, "symmetry_number": 1}, "CH4": {"spin": "singlet", "reacting_bonds": ["H–C 1.10 Å, order 1.00"], "dipole_D": 0.0, "symmetry_number": 12}}, "reaction_enthalpy_at_298_K_kJ_mol": {"ωB97M-V": -155.8, "PW6B95-D3(BJ)": -160.1, "PBE0-D3(BJ)": -148.3, "r²SCAN-D4": -164.3, "CCSD(T)": -162.1, "range": "16.0 kJ/mol, 10% of their mean size", "signs": "agree"}, "of_which_zero_point_kJ_mol": 3.5, "reaction_entropy_at_298_K_J_mol_K": -37.7, "ωB97M-V_reaction_free_energy_at_1_bar_kJ_mol": {"100 °C": -142.0, "200 °C": -138.6, "300 °C": -135.2, "400 °C": -131.8}, "paths": [{"whole_spin": "singlet", "tries": 208, "path": "The lowest found. A lower one may exist.", "stages": [{"saddle_between": "the reactants' complex and the products' complex, by descents in DFT", "imaginary_mode_cm-1": "1143i", "enthalpy_over_the_free_reactants_at_298_K_kJ_mol": {"ωB97M-V": -8.5, "PW6B95-D3(BJ)": -8.1, "PBE0-D3(BJ)": -16.2, "r²SCAN-D4": -29.3, "CCSD(T)": -5.6, "range": "23.7 kJ/mol, 175% of their mean size", "signs": "agree"}, "of_which_zero_point_kJ_mol": -1.5, "entropy_at_298_K_J_mol_K": -165.7, "parting": ["Al–C 2.11 Å, order 0.69", "H–O 1.18 Å, order 0.50"], "forming": ["Al–O 1.95 Å, order 0.49; summed over that group's 2 donor atoms, 0.53", "H–C 1.50 Å, order 0.36"], "other_bonds_between_the_two": ["Al–H 1.83 Å, order 0.13"], "charge_on_the_first_reactants_atoms_e": -0.01, "structure_Å": "Al 0.00 0.00 0.00; C 1.90 0.37 0.18; H 2.24 0.26 1.22; H 2.15 1.39 -0.16; H 2.50 -0.33 -0.43; C -1.21 1.61 0.64; H -0.80 1.36 1.64; H -0.95 2.67 0.49; H -2.30 1.51 0.74; H -0.70 -1.37 0.39; O 0.25 1.35 -2.44; H -0.20 1.44 -3.29; O -0.72 0.58 -1.72; H -1.07 1.24 -0.81"}], "lowest_complexes_found": [{"what": "the products' complex", "enthalpy_over_the_free_reactants_at_298_K_kJ_mol": {"ωB97M-V": -160.5, "PW6B95-D3(BJ)": -164.9, "PBE0-D3(BJ)": -152.5, "r²SCAN-D4": -169.3, "range": "16.8 kJ/mol, 10% of their mean size", "signs": "agree"}, "entropy_at_298_K_J_mol_K": -134.8, "parting": ["Al–C 2.97 Å, order 0.12", "H–O 2.87 Å, order 0.00"], "forming": ["Al–O 1.79 Å, order 0.82; summed over that group's 2 donor atoms, 1.26", "H–C 1.10 Å, order 0.97"], "charge_on_the_first_reactants_atoms_e": 0.12}, {"what": "the reactants' complex", "enthalpy_over_the_free_reactants_at_298_K_kJ_mol": {"ωB97M-V": -74.1, "PW6B95-D3(BJ)": -73.2, "PBE0-D3(BJ)": -75.6, "r²SCAN-D4": -80.9, "range": "7.7 kJ/mol, 10% of their mean size", "signs": "agree"}, "entropy_at_298_K_J_mol_K": -162.7, "parting": ["Al–C 1.96 Å, order 1.05", "H–O 0.97 Å, order 0.94"], "forming": ["Al–O 2.05 Å, order 0.41; summed over that group's 2 donor atoms, 0.45", "H–C 2.93 Å, order 0.00"], "charge_on_the_first_reactants_atoms_e": -0.18}]}], "rates": {"°C": [100, 200, 300, 400], "log10_rate_constant_cm3_per_molecule_and_s": {"ωB97M-V": [-13.9, -13.9, -13.9, -13.8], "PW6B95-D3(BJ)": [-13.9, -13.9, -13.9, -13.9], "PBE0-D3(BJ)": [-12.8, -13.0, -13.2, -13.2], "r²SCAN-D4": [-11.0, -11.6, -12.0, -12.2], "CCSD(T)": [-14.3, -14.2, -14.1, -14.1], "range": [3.3, 2.6, 2.1, 1.9]}, "ωB97M-V_log10_chance_per_collision": [-4.5, -4.6, -4.6, -4.6], "ωB97M-V_limited_at_300_°C_by": "a saddle", "ωB97M-V_tunnelling_factor_at_the_highest_saddle": [1.0, 1.0, 1.0, 1.0]}, "doubts": ["Some of these results are doubtful; see the notes after them."], "notes_on_the_results": {"doubts": ["Its highest saddle lies below the free reactants in electronic energy, where transition-state theory overstates the rate. No barrier was sought on the way into the complex before it."]}, "run_times": ["search over shapes, conformers and spins, with the learned potential OrbMol-v2, 4 runs (4 to 10 atoms): 9 to 26 s each on 4 vCPUs (AMD EPYC, Intel Xeon).", "ωB97X-D3(BJ) relaxations and vibrations, and single points in four functionals, in PySCF, 4 runs (4 to 10 atoms): 15 to 251 s each on 4 vCPUs (AMD EPYC).", "search for a reaction's path, with the learned potential OrbMol-v2, 2 runs (14 atoms): 408 to 458 s each on 16 vCPUs (AMD EPYC).", "ωB97X-D3(BJ) saddle search and vibrations, and single points in four functionals, in PySCF (14 atoms): 722 s on 8 vCPUs (AMD EPYC).", "ωB97X-D3(BJ) relaxation of a complex, its vibrations, and single points in four functionals, in PySCF, 2 runs (14 atoms): 306 to 309 s each on 8 vCPUs (AMD EPYC).", "CCSD(T) in a triple-zeta basis, and MP2 in that and a quadruple-zeta one, in PySCF, 2 runs (9 to 14 atoms): 98 to 497 s each on 8 vCPUs (AMD EPYC).", "CCSD(T) in a triple-zeta basis, and MP2 in that and a quadruple-zeta one, in PySCF, 3 runs (4 to 10 atoms): 7 to 158 s each on 4 vCPUs (AMD EPYC)."]}